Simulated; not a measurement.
{"series": "Single impacts of Kr at 25 eV on bare Si(100), with buckled dimers (p(2×2)), after adding 13.5 F per nm², along the normal", "what_changes": "the aim", "about": "These values are gathered from the members' own records, and the series may have further members that aren't given here. A pair of members is compared in the methods that have both. The methods disagree on it if two put it in opposite orders, each by more than any stated margin, and it's otherwise too close to tell if one is within that margin. Signs are counted likewise. A percentage is null where the mean size is within the margin. Agreement between methods doesn't show that they're right.", "quantities": [{"quantity": "the share of its energy that the projectile takes away, in %", "methods_and_checks": ["Each value is from one trajectory of a neutral atom into a slab at rest, by Born–Oppenheimer dynamics in VASP in the functional that is named. It hasn't been checked against measurements. The periodic cells are small, which can change what leaves and the damage. Such cells were tested against much larger ones with Ar, on a learned potential. Where either cell lost an atom off its top, both lost as many in about 70%. The counts of broken bonds differed by 28% of their mean. Bonds are judged by distance."], "members": [{"member": "a point 0.1 Å from the highest Si atom", "note": "In r²SCAN: The Kr is reflected, and keeps 0.60 eV (2.4% of its energy). Nothing else leaves within 554 fs. Once relaxed, atoms of the slab that have moved by over 1 Å: 3 Si and 2 F (the deepest began 6.3 Å beneath the host's top), of which 1 took a like atom's place. The furthest move is 4.79 Å. Bonds between its remaining atoms that are broken: 6 Si–Si and 1 Si–F. New ones: 8 Si–Si and 1 Si–F (1.59 to 2.75 Å). Its own record lists a doubt.", "r²SCAN": 2.4}, {"member": "point 1 of an evenly scattered sequence", "note": "In r²SCAN: The Kr is reflected, and keeps 2.11 eV (8.4% of its energy). Nothing else leaves within 700 fs. Once relaxed, atoms of the slab that have moved by over 1 Å: 1 Si and 4 F (the deepest began 0.5 Å beneath the host's top). The furthest move is 3.11 Å. Bonds between its remaining atoms that are broken: 2 Si–Si and 1 Si–F. New ones: 1 Si–Si and 1 Si–F (1.63 to 2.28 Å). Its own record lists a doubt.", "r²SCAN": 8.4}]}, {"quantity": "the projectile's greatest depth beneath the host's highest atom, in Å", "methods_and_checks": ["Each value is from one trajectory of a neutral atom into a slab at rest, by Born–Oppenheimer dynamics in VASP in the functional that is named. It hasn't been checked against measurements."], "members": [{"member": "a point 0.1 Å from the highest Si atom", "note": "Its own record lists a doubt.", "r²SCAN": -1.08}, {"member": "point 1 of an evenly scattered sequence", "note": "Its own record lists a doubt.", "r²SCAN": 0.83}]}, {"quantity": "the greatest kinetic energy of any of the slab's atoms, in eV", "methods_and_checks": ["Each value is from one trajectory of a neutral atom into a slab at rest, by Born–Oppenheimer dynamics in VASP in the functional that is named. It hasn't been checked against measurements."], "members": [{"member": "a point 0.1 Å from the highest Si atom", "note": "Its own record lists a doubt.", "r²SCAN": 7.07}, {"member": "point 1 of an evenly scattered sequence", "note": "Its own record lists a doubt.", "r²SCAN": 7.23}]}, {"quantity": "the potential energy at the step with the greatest force on the projectile, in eV", "methods_and_checks": ["Single points in VASP on structures from one r²SCAN trajectory for each member, counted from the slab at rest and the projectile far away. All the methods share those structures, and what an impact leaves is partly chance, so their agreement doesn't make a jump between members a trend. No such energy has been checked against a measurement."], "members": [{"member": "a point 0.1 Å from the highest Si atom", "note": "Its own record lists a doubt.", "r²SCAN": 10.26, "r²SCAN+rVV10": 10.09, "PBEsol": 9.62, "RPBE": 10.76}, {"member": "point 1 of an evenly scattered sequence", "note": "Its own record lists a doubt.", "r²SCAN": 6.53, "r²SCAN+rVV10": 6.41, "PBEsol": 6.28, "RPBE": 7.0, "HSE06": 6.51}], "agreement": {"margin": 0.2, "all methods": {"on_each_member's_sign": {"agree": 2, "disagree": 0}, "on_each_pair's_order": {"agree": 1, "disagree": 0}}, "r²SCAN+rVV10 against r²SCAN": {"on_each_member's_sign": {"agree": 2, "disagree": 0}, "on_each_pair's_order": {"agree": 1, "disagree": 0}, "mean_difference": -0.145, "mean_absolute_difference_as_percent_of_the_mean_size": 1.7, "mean_absolute_difference_in_changes_between_members_as_percent_of_their_mean_size": 1.3}, "PBEsol against r²SCAN": {"on_each_member's_sign": {"agree": 2, "disagree": 0}, "on_each_pair's_order": {"agree": 1, "disagree": 0}, "mean_difference": -0.445, "mean_absolute_difference_as_percent_of_the_mean_size": 5.3, "mean_absolute_difference_in_changes_between_members_as_percent_of_their_mean_size": 10.5}, "RPBE against r²SCAN": {"on_each_member's_sign": {"agree": 2, "disagree": 0}, "on_each_pair's_order": {"agree": 1, "disagree": 0}, "mean_difference": 0.485, "mean_absolute_difference_as_percent_of_the_mean_size": 5.8, "mean_absolute_difference_in_changes_between_members_as_percent_of_their_mean_size": 0.8}}}, {"quantity": "the lasting energy of the relaxed slab and of all that left it, in eV", "methods_and_checks": ["Single points in VASP on structures from one r²SCAN trajectory for each member, counted from the slab at rest and the projectile far away. All the methods share those structures, and what an impact leaves is partly chance, so their agreement doesn't make a jump between members a trend. No such energy has been checked against a measurement. The periodic cells are small, which can change what leaves and the damage. Such cells were tested against much larger ones with Ar, on a learned potential. Where either cell lost an atom off its top, both lost as many in about 70%. The counts of broken bonds differed by 28% of their mean. Bonds are judged by distance."], "members": [{"member": "a point 0.1 Å from the highest Si atom", "note": "One k-point couples the damage to its periodic images, so each method's value includes +0.30 eV, by which a shifted 2×2 mesh changes r²SCAN's on the same structures. Its own record lists a doubt.", "r²SCAN": 4.34, "r²SCAN+rVV10": 4.31, "PBEsol": 3.49, "RPBE": 3.98}, {"member": "point 1 of an evenly scattered sequence", "note": "One k-point couples the damage to its periodic images, so each method's value includes -0.01 eV, by which a shifted 2×2 mesh changes r²SCAN's on the same structures. Its own record lists a doubt.", "r²SCAN": 1.71, "r²SCAN+rVV10": 1.75, "PBEsol": 1.79, "RPBE": 1.58}], "agreement": {"margin": 0.3, "all methods": {"on_each_member's_sign": {"agree": 2, "disagree": 0}, "on_each_pair's_order": {"agree": 1, "disagree": 0}}, "r²SCAN+rVV10 against r²SCAN": {"on_each_member's_sign": {"agree": 2, "disagree": 0}, "on_each_pair's_order": {"agree": 1, "disagree": 0}, "mean_difference": 0.005, "mean_absolute_difference_as_percent_of_the_mean_size": 1.2, "mean_absolute_difference_in_changes_between_members_as_percent_of_their_mean_size": 2.7}, "PBEsol against r²SCAN": {"on_each_member's_sign": {"agree": 2, "disagree": 0}, "on_each_pair's_order": {"agree": 1, "disagree": 0}, "mean_difference": -0.385, "mean_absolute_difference_as_percent_of_the_mean_size": 15.4, "mean_absolute_difference_in_changes_between_members_as_percent_of_their_mean_size": 35.4}, "RPBE against r²SCAN": {"on_each_member's_sign": {"agree": 2, "disagree": 0}, "on_each_pair's_order": {"agree": 1, "disagree": 0}, "mean_difference": -0.245, "mean_absolute_difference_as_percent_of_the_mean_size": 8.1, "mean_absolute_difference_in_changes_between_members_as_percent_of_their_mean_size": 8.7}}}]}